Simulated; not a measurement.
{"property": "how strain changes a point defect's energies", "host": "4H-SiC", "formula": "SiC", "defect": "Hf on a site of Si", "symbol": "Hf_Si", "method": "Plane-wave PAW DFT, in a supercell of 160 sites with one k-point away from Γ, Gaussian smearing of 0.01 eV and no symmetry, at 0 K and without vibrations, dispersion or spin–orbit coupling. Each charge starts from its own lowest site, structure and spin, which a search of many sites, rebonded shapes and random moves had found in r²SCAN and HSE06, without strain. HSE06 relaxed the atoms to 0.005 eV/Å without strain, and to 0.01 at each strain of the series. DD-r²SCAN and r²SCAN each moved the atoms again, without strain. Each method has its own lattice and elastic constants, and its cutoff's middle is 390 eV in HSE06, 450 eV in DD-r²SCAN and 450 eV in r²SCAN. DD-r²SCAN is a dielectric-dependent global hybrid on r²SCAN, whose 15.1% of exact exchange is the inverse of r²SCAN's optical permittivity. G₀W₀ gives only the slope of the host's gap, on r²SCAN's orbitals and lattice and among 6×6×2 k-points. Each relaxed cell was searched for lower electronic states. A strained one starts from the unstrained structure and magnetic order, so another form may come lower under strain. Dipoles come from the stress less the perfect supercell's, averaged over the defect's own symmetry.", "known_error": "Against measurements, and as a share of their mean size, HSE06 missed the volumes of 12 dopants in Si, Ge, GaAs and diamond by 20% on average, the pressure shifts of 16 levels in Si, Ge, GaAs and InP by 19%, and the traceless dipoles of 6 defects in Si and diamond by 26%, with every clear sign right. Most of those levels' shifts are largely the band's own. No other host was checked, and so no oxide or nitride.", "definitions": "Strain and stress are positive in tension. The conventional cell's a lies along x and its b in the plane of x and y, and tensors are listed as xx, yy, zz, yz, xz and xy. The elastic dipole is minus the formation energy's slope in the strain, with the atoms' chemical potentials fixed. The relaxation volume is that energy's slope in the pressure, where 1 Å³ is 6.24 meV/GPa. It's the crystal's change of volume at a fixed number of sites. An atom's listed neighbours are only its nearest, and may leave out bonds that are over about a tenth longer. Under biaxial strain the crystal is a film on the named plane with a free face, and under uniaxial stress a bar along the named direction with free sides, both by linear elasticity. The values hold only for the printed form and its copies under the host's symmetry. Any form on an unlike site or along an unlike bond (basal instead of along c, or the reverse) wasn't strained, though it can lie close in energy and have slopes of the other sign.", "notes": [], "host_crystal": {"space_group": "P6_3mc", "a_b_c_Å": {"HSE06": [3.073, 3.073, 10.056], "DD-r²SCAN": [3.069, 3.069, 10.048], "r²SCAN": [3.078, 3.078, 10.077]}, "volume_per_atom_Å3": {"HSE06": 10.28, "DD-r²SCAN": 10.25, "r²SCAN": 10.33}, "bulk_modulus_GPa": {"HSE06": 233, "DD-r²SCAN": 235, "r²SCAN": 227}, "elastic_constants_in_HSE06_GPa": {"C11": 528, "C12": 115, "C13": 58, "C33": 577, "C44": 171, "C66": 207}, "band_gap_eV": {"HSE06": 3.15, "DD-r²SCAN": 3.51, "r²SCAN": 2.61}, "gap_under_pressure_meV_per_GPa": {"HSE06": 2.4, "DD-r²SCAN": 3.0, "r²SCAN": 2.2, "G₀W₀": 4.4}}, "states": [{"charge": 0, "net_spin_μB": 0, "structure_in_HSE06": {"point_group_within_0.1_Å": "3m", "in_words": "One Hf has 4 C at 2.09 to 2.12 Å, and lies on a site of Si, which in the perfect crystal has 4 neighbours at a mean 1.88 Å.", "nearest_atoms_Å": ["Hf 0.00 0.00 0.00", "C 0.00 -1.99 -0.62", "C -1.73 0.99 -0.62", "C 1.73 1.00 -0.62", "C 0.00 0.00 2.12"]}, "Bader_charges_and_volumes_in_HSE06": "Hf +2.14 e and 11.4 Å³; the perfect host's C -2.86 e and 16.3 Å³; the perfect host's Si +2.86 e and 4.3 Å³", "elastic_dipole_eV": {"HSE06": [16.7, 16.7, 10.9, 0.0, 0.0, 0.0], "DD-r²SCAN": [16.8, 16.8, 10.9, 0.0, 0.0, 0.0], "r²SCAN": [16.0, 16.0, 10.5, 0.0, 0.0, 0.0]}, "relaxation_volume_Å3": {"HSE06": 10.1, "DD-r²SCAN": 10.1, "r²SCAN": 10.0}, "slopes_of_the_formation_energy": {"meV_per_%_of_biaxial_strain": {"(0 0 1)": {"HSE06": -312, "DD-r²SCAN": -317, "r²SCAN": -302}}, "meV_per_%_of_strain_under_uniaxial_stress": {"[1 0 0]": {"HSE06": -123, "DD-r²SCAN": -126, "r²SCAN": -121}}}}], "agreement_of_the_methods": "Each of the defect's volumes and slopes has 3 methods. Of the 3 that aren't close to zero, they agree on every sign, and their range is a median 4% of the largest size.", "series_in_HSE06": {"hydrostatic_pressure": {"volume_change_%": [-1.5, 0.0, 1.5], "pressure_GPa": [3.6, 0.0, -3.38], "band_gap_eV": [3.154, 3.146, 3.137], "charge_0": {"change_in_formation_energy_meV": [224, 0, -218], "mean_distance_from_Hf_to_its_4_nearest_C_Å": [2.088, 2.096, 2.105]}}, "biaxial_strain_on_(0 0 1)": {"strain_%": [-2.0, -1.0, 0.0, 1.0, 2.0], "stress_GPa": [-13.71, -6.58, 0.0, 6.06, 11.62], "volume_change_per_unit_strain": 1.8, "band_gap_eV": [2.986, 3.073, 3.146, 3.145, 3.042], "charge_0": {"change_in_formation_energy_meV": [611, 309, 0, -314, -629], "mean_distance_from_Hf_to_its_4_nearest_C_Å": [2.074, 2.085, 2.096, 2.108, 2.12]}}, "uniaxial_stress_along_[1 0 0]": {"strain_%": [-1.0, 0.0, 1.0], "stress_GPa": [-5.12, 0.0, 4.87], "volume_change_per_unit_strain": 0.71, "band_gap_eV": [3.04, 3.146, 3.068], "charge_0": {"change_in_formation_energy_meV": [119, 0, -127], "mean_distance_from_Hf_to_its_4_nearest_C_Å": [2.092, 2.096, 2.101]}}}, "run_times": ["HSE06 relaxation and search for lower states of the perfect supercell, in the DFT code (160 atoms): 23 s on one H100.", "HSE06 relaxation and search for lower states, in the DFT code (160 atoms): 21 s on one H200.", "HSE06 relaxations and searches for lower states under strain of the perfect supercell, in the DFT code, 3 runs (160 atoms): 32 to 58 s each on one H200.", "HSE06 relaxations and searches for lower states under strain, in the DFT code (160 atoms): 126 s on one H200.", "DD-r²SCAN relaxation and search for lower states of the perfect supercell, in the DFT code (160 atoms): 25 s on one H200.", "DD-r²SCAN relaxation and search for lower states, in the DFT code (160 atoms): 28 s on one H200.", "r²SCAN relaxation and search for lower states of the perfect supercell, in the DFT code (160 atoms): 68 s on 8 vCPUs (AMD EPYC).", "r²SCAN relaxation and search for lower states, in the DFT code (160 atoms): 106 s on 8 vCPUs (AMD EPYC)."]}